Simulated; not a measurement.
{"film": "amorphous In–Ga–Zn oxide (In:Ga:Zn = 4:1:1)", "defect": "one added O", "series": "Added O atoms in amorphous In–Ga–Zn oxide (In:Ga:Zn = 4:1:1), from site to site", "method": "Plane-wave PAW DFT in our DFT code, at the one k-point (¼, ¼, ¼) and at the film's own fixed lattice. r²SCAN found the structures, with the middle of a smooth cutoff at 330 eV in the searches and then at 540 eV. HSE06, DD-PBE0 and HISS are single points at those structures, at 510 eV. DD-PBE0 has 1/ε∞ = 0.257 of exact exchange, by the film's calculated ε∞, and HISS is a double range-separated hybrid. An even number of electrons was relaxed without spin, and then tested for a lower magnetic state in r²SCAN, but in the hybrids only at a peroxide's saddles with a narrow gap. \"HSE06, relaxed\" is no single point, but has each structure converged again in HSE06. At each charge DFT relaxed starting structures about the site. Where a first round of those gave a form of the wanted sort, with an even number of electrons, a learned potential proposed more. The lowest form of that sort was taken, which needn't be the lowest in the cell. Where hops were searched, it then settled, step by step, into any lower minimum that it reaches with its charge kept, either over less than 0.2 eV or, if that minimum is no hop away, by a way no higher than its lowest hop. The film wasn't annealed about it. At −2 the added O is an oxide ion like the rest, and is taken to be the one that is left over when all O are matched to the perfect film's sites by the least movement. At 0 two O are bonded, as a peroxide. The first starts lay within about 3.5 Å of the chosen O, and were followed wherever they relaxed to. The charge −1, which has one hole within 4.2 Å of the added O, was searched from their forms. A single hole counts as trapped if two atoms have at least 0.45 of its spin in r²SCAN, by Hirshfeld's moments. r²SCAN tends to spread a hole, and to distort the film too little about it. It may find none where a hybrid would, and the hybrids' single points may bind one too weakly. That, or a missed form, would make the correlation energy U too low. So a hole was also relaxed in HSE06 directly, with the metals pushed back from one O near the defect, and the spin set there. It began from r²SCAN's lowest minimum, or from the form with no hole, and r²SCAN's starts may include its result. In \"HSE06, relaxed\", levels and comparisons between sites take the lower of the two forms, unless that hole went over 4.2 Å away. Where it's over 0.1 eV the lower, those comparisons leave out the other methods' values that involve this charge, as a film's means always do. They leave out those values in every method where HSE06's hole didn't stay at the defect, and r²SCAN's lies over 0.2 eV above one that spread or went elsewhere. A hop moves the defect by over 1.5 Å, or changes which anions are bonded to each other. It keeps its charge all the way, and in r²SCAN has a barrier back of at least 0.15 eV. Ways on which the charge leaves for a band weren't aimed at, and don't count. An oxide ion often moves by pushing on the next, so any O within 3 Å of it may make that move. But where the spare's own place moves no more than 1.5 Å, it's called a rearrangement, and isn't ranked among the ion's hops. A peroxide's paths were searched without spin, so a lower one on which its two holes part would be missed. A hop's barrier is r²SCAN's highest saddle over the start, with no zero-point energy or correction for images. Where it has several, those within 0.1 eV of that one were tested too, and some lower ones, as where its prefactor is large. So was every saddle at which a peroxide's bond is over 1.6 Å long, or shared with a third O, as the hybrids raise those. Its rate adds the waiting time over any of them that lengthens the wait by a quarter or more in some method. An untested one may still be the slowest. A rate is along that one way, and counts no time in any minimum but the start. A hop's end may fall further. A single hop may be undone, so these aren't the activation energies of diffusion. Climbing-image nudged elastic bands (NEBs) ran towards the likeliest neighbouring minima. A saddle was sought at each hump, and any that converged was relaxed down both sides, until saddles, or NEBs with no hump, joined the two ends, or a few rounds had run. The lowest hops found are given, with each sort of end in turn. Rates are from harmonic transition-state theory with quantum modes and no thermal expansion, times Skodje and Truhlar's tunnelling factor for a parabolic barrier. A prefactor is one saddle's rate divided by exp(−barrier/kT), so it includes the zero-point energy, which the barrier leaves out. Every method's rate has r²SCAN's prefactor, in which any other mode within 15 cm⁻¹ of zero counts as 15. The modes are the whole cell's, at the lower cutoff. Structures and charges are r²SCAN's. A way that was still unjoined after a few rounds of NEBs was dropped, unless those put it under every joined hop, in which case more were run. In, Ga and Zn count as bonded to O, F or N within 2.65, 2.35 and 2.5 Å, and to Cl within 0.35 more. Two anions are bonded within 2.1 Å, or 2.3 with Cl. A metal's count of O leaves out an added O₂. Its bond to O is broken or made if it passes that length by 0.15 Å on both sides.", "film's_making": "The film is modelled by 7 cubic, periodic and stoichiometric cells of 174 atoms, with no surface and no hydrogen of their own. A learned potential cooled each from a melt, at 10 K/ps from 1,900 to 700 K, at no pressure. 1 more of this film's cells was dropped for beginning to crystallise. r²SCAN relaxed the cells to zero pressure, though a cube keeps a shear stress of about 1 GPa, and aged them: it put a vacancy (neutral, and +2) or a proton at each O, or a hydride beside each metal atom, relaxed, undid that and relaxed again, and kept any form that was over 0.04 eV lower with no O–O or metal–metal bond. A wider search can still find lower ones. A sputtered or ALD film isn't made so, and its structure may differ.", "known_errors": "At 14 sites of seven such defects in two compositions, r²SCAN's search was repeated with about twice the starts and paths. Two, of F and Cl in an O's place, found lower starts and hadn't ended. Of the others' 14 lowest barriers, eight stayed within 0.05 eV, and six fell, by 3 to 23%, so a lower hop is often missed. Converged again in cells four times as large, in r²SCAN at the lower cutoff, 13 barriers moved by 0.06 eV (root mean square; 4% of their mean), and one of them by about 20%. Another, which moves 26 atoms, didn't converge there. At the same structures, 94 r²SCAN barriers, none of them O₂'s, differed in VASP by 0.05 eV (root mean square; 4% of their mean), and the oxide ion's by 9%. Against the RPA at the same structures, 131 barriers of F, Cl, N₂ and the oxide ion differed by 8% in r²SCAN, 4% in HSE06, 5% in DD-PBE0 and 14% in HISS (root mean squares, over their mean of 1.3 eV). But 31 of a peroxide were on average 5% under the RPA's in r²SCAN, and 28% over it in HSE06, 33% in DD-PBE0 and 55% in HISS. These defects' prefactors weren't tested, and nor was the harmonic approximation.", "lab_check": "We know of no measured barrier or rate that is surely this defect's, so these values are unchecked.", "cell": {"atoms": "In48 Ga12 Zn12 O102", "side_Å": 13.17, "film's_density_g/cm³": 6.37}, "site": "cell 6, site 86, an O that was chosen at random, apart from its cell's others, though its defect then led to a lower form of the cell", "charges": [{"charge": "−2", "start": {"it_is": "an oxide ion", "its_anions": [{"atom": "O", "its_metals_(and_how_many_O_each_has)": "Ga at 1.82 Å (4 O), Zn at 1.98 Å (5 O), In at 2.12 Å (5 O)", "Bader_charge_e": -1.3}]}, "other_charges'_lowest_forms,_with_electrons_at_the_conduction_edge": {"0": {"away_Å": 5.1, "over_this_start,_with_that_move_but_no_barrier_eV": {"r²SCAN": 1.66, "HSE06": 1.86, "DD-PBE0": 2.52, "HISS": 2.63, "HSE06, relaxed": 1.99}}, "−1": {"away_Å": 0.2, "over_this_start,_with_that_move_but_no_barrier_eV": {"r²SCAN": 1.17, "HSE06": 1.48, "DD-PBE0": 1.81, "HISS": 1.86, "HSE06, relaxed": 1.51}}}, "search": "22 relaxations at neighbouring places, 13 NEBs and 15 saddles, some of which may be the same", "hops": [{"hop": "the spare oxide ion moves on", "the_spare's_place_moves,_whichever_O_takes_it,_by_Å": 6.12, "saddles_on_the_way": 1, "film's_change": {"furthest_move": "O by 2.42 Å", "move_over_0.5_Å": "4 O, 1 Ga and 2 Zn", "bonds_broken": "2 In–O, 1 Ga–O and 2 Zn–O", "bonds_made": "2 In–O, 2 Ga–O and 2 Zn–O"}, "saddle": {"its_unstable_mode_moves_most": "O", "moving_O's_metals": "Ga at 1.88 Å (4 O), Ga at 2.13 Å (5 O), In at 2.18 Å (6 O), In at 2.52 Å (6 O)", "atoms_within_3.5_Å_of_the_moving_O_xyz": "O 0.00 0.00 0.00; Ga -0.44 -0.14 -1.83; Ga -1.95 -0.72 0.48; In 1.65 -1.39 0.28; In -0.36 2.50 -0.01; O -1.19 1.53 -1.65; O -1.59 -1.53 -1.39; O -1.61 -0.05 2.24; O 0.28 -2.46 1.44; O 0.98 2.21 1.68; O 2.83 -0.49 -1.06; Zn -0.54 1.64 2.79; O 2.15 -0.85 2.34; O 0.75 -0.12 -3.24; In 0.08 -1.10 3.14; Zn 2.56 2.16 0.56; O -3.39 0.44 0.23; O 1.57 2.94 -0.93; In -0.95 -3.36 -0.07", "imaginary_wavenumber_cm⁻¹": 89}, "end": {"it_is": "an oxide ion", "its_anions": [{"atom": "O", "its_metals_(and_how_many_O_each_has)": "In at 2.08 Å (5 O), In at 2.11 Å (6 O), Zn at 2.14 Å (5 O), In at 2.39 Å (5 O)", "Bader_charge_e": -1.27}]}, "end_over_the_start_eV": {"r²SCAN": 0.39, "HSE06": 0.38, "DD-PBE0": 0.38, "HISS": 0.37, "HSE06, relaxed": 0.39}, "barrier_eV": {"r²SCAN": 1.45, "HSE06": 1.6, "DD-PBE0": 1.61, "HISS": 1.86, "HSE06, relaxed": 1.64}, "barrier's_range_across_methods": {"eV": 0.41, "percent_of_their_mean": 25}, "zero-point_change_eV": -0.06, "rates": {"100 °C": {"prefactor_THz": 34.0, "log10_of_the_rate_per_second": {"r²SCAN": -6.0, "HSE06": -8.1, "DD-PBE0": -8.3, "HISS": -11.5, "HSE06, relaxed": -8.6}, "range_in_decades": 5.5}, "250 °C": {"prefactor_THz": 27.0, "log10_of_the_rate_per_second": {"r²SCAN": -0.5, "HSE06": -2.0, "DD-PBE0": -2.1, "HISS": -4.4, "HSE06, relaxed": -2.4}, "range_in_decades": 3.9}, "400 °C": {"prefactor_THz": 25.0, "log10_of_the_rate_per_second": {"r²SCAN": 2.5, "HSE06": 1.4, "DD-PBE0": 1.3, "HISS": -0.5, "HSE06, relaxed": 1.1}, "range_in_decades": 3.1}}}, {"hop": "the spare oxide ion moves on", "the_spare's_place_moves,_whichever_O_takes_it,_by_Å": 1.87, "saddles_on_the_way": 3, "film's_change": {"furthest_move": "O by 1.87 Å", "move_over_0.5_Å": "4 O, 2 In, 2 Ga and 1 Zn", "bonds_broken": "4 In–O, 2 Ga–O and 1 Zn–O", "bonds_made": "4 In–O, 2 Ga–O and 3 Zn–O"}, "saddle": {"its_unstable_mode_moves_most": "Ga", "moving_O's_metals": "Zn at 1.95 Å (4 O), In at 1.99 Å (5 O), Zn at 2.00 Å (4 O)", "atoms_within_3.5_Å_of_the_moving_O_xyz": "O 0.00 0.00 0.00; Zn 0.56 -0.37 -1.84; In -0.20 -1.60 1.17; Zn 0.56 1.57 1.09; Ga -2.53 -0.16 -1.14; O -1.33 -0.27 -2.50; O 1.54 1.31 -2.00; O -0.24 2.95 -0.12; O 2.08 1.03 2.07; O -2.87 -1.31 0.17; O -0.77 -3.17 -0.43; O -0.83 2.08 2.42; O -2.97 1.49 -0.58; O 0.27 -0.98 3.22; In 3.19 0.81 -0.79; O 1.49 -2.01 -2.35", "imaginary_wavenumber_cm⁻¹": 116}, "end": {"it_is": "an oxide ion", "its_anions": [{"atom": "O", "its_metals_(and_how_many_O_each_has)": "Ga at 1.82 Å (4 O), In at 2.05 Å (5 O), Zn at 2.12 Å (5 O)", "Bader_charge_e": -1.29}]}, "end_over_the_start_eV": {"r²SCAN": 1.02, "HSE06": 1.04, "DD-PBE0": 1.04, "HISS": 1.03, "HSE06, relaxed": 1.09}, "barrier_eV": {"r²SCAN": 1.6, "HSE06": 1.71, "DD-PBE0": 1.71, "HISS": 1.78, "HSE06, relaxed": 1.76}, "barrier's_range_across_methods": {"eV": 0.18, "percent_of_their_mean": 10}, "zero-point_change_eV": -0.01, "rates": {"100 °C": {"prefactor_THz": 5.1, "log10_of_the_rate_per_second": {"r²SCAN": -9.0, "HSE06": -10.4, "DD-PBE0": -10.4, "HISS": -11.3, "HSE06, relaxed": -11.0}, "range_in_decades": 2.4}, "250 °C": {"prefactor_THz": 4.9, "log10_of_the_rate_per_second": {"r²SCAN": -2.8, "HSE06": -3.8, "DD-PBE0": -3.8, "HISS": -4.4, "HSE06, relaxed": -4.2}, "range_in_decades": 1.7}, "400 °C": {"prefactor_THz": 4.9, "log10_of_the_rate_per_second": {"r²SCAN": 0.7, "HSE06": -0.1, "DD-PBE0": -0.1, "HISS": -0.6, "HSE06, relaxed": -0.5}, "range_in_decades": 1.3}}}], "barriers_of_the_other_hops_that_were_found,_in_r²SCAN_at_the_lower_cutoff_eV": [1.82, 2.4], "notes": ["In r²SCAN, HSE06 and relaxed HSE06, another charge's lowest form lies under the top of every hop that was found, so it may sooner change its charge. Doing so in place may take more."]}, {"charge": "0", "start": {"it_is": "a peroxide ion", "bonds": ["O–O at 1.487 Å"], "its_anions": [{"atom": "O", "its_metals_(and_how_many_O_each_has)": "In at 2.10 Å (5 O), In at 2.37 Å (5 O)", "Bader_charge_e": -0.68}, {"atom": "O", "its_metals_(and_how_many_O_each_has)": "In at 2.23 Å (6 O), In at 2.28 Å (6 O)", "Bader_charge_e": -0.72}]}, "other_charges'_lowest_forms,_with_electrons_at_the_conduction_edge": {"−1": {"away_Å": 5.1, "over_this_start,_with_that_move_but_no_barrier_eV": {"r²SCAN": -0.5, "HSE06": -0.37, "DD-PBE0": -0.71, "HISS": -0.76, "HSE06, relaxed": -0.48}}, "−2": {"away_Å": 5.1, "over_this_start,_with_that_move_but_no_barrier_eV": {"r²SCAN": -1.66, "HSE06": -1.86, "DD-PBE0": -2.52, "HISS": -2.63, "HSE06, relaxed": -1.99}}}, "search": "36 relaxations at neighbouring places, 15 NEBs and 16 saddles, some of which may be the same", "hops": [{"hop": "the O–O bond passes to another pair of O", "saddles_on_the_way": 1, "film's_change": {"furthest_move": "O by 1.35 Å", "move_over_0.5_Å": "1 O", "bonds_broken": "1 In–O", "bonds_made": "1 In–O"}, "saddle": {"its_unstable_mode_moves_most": "O", "bonds": ["O–O at 1.865 Å", "O–O at 2.047 Å"], "its_anions": [{"atom": "O", "its_metals_(and_how_many_O_each_has)": "In at 2.28 Å (6 O), In at 2.29 Å (6 O), In at 2.54 Å (5 O)", "Bader_charge_e": -0.66}, {"atom": "O", "its_metals_(and_how_many_O_each_has)": "In at 2.10 Å (6 O), In at 2.16 Å (6 O), In at 2.24 Å (6 O)", "Bader_charge_e": -0.99}, {"atom": "O", "its_metals_(and_how_many_O_each_has)": "In at 2.14 Å (6 O), In at 2.20 Å (6 O), In at 2.28 Å (6 O)", "Bader_charge_e": -1.07}], "moving_O's_metals": "In at 2.28 Å (6 O), In at 2.29 Å (6 O), In at 2.54 Å (5 O)", "atoms_within_3.5_Å_of_the_moving_O_xyz": "O 0.00 0.00 0.00; O -1.52 -0.42 -1.00; O 1.62 0.55 1.13; In 0.75 2.15 0.01; In -1.95 -0.44 1.11; In 1.63 -0.34 -1.92; O 0.43 1.38 -2.20; O -0.68 -1.33 2.51; O 1.65 -2.48 0.61; In -1.20 -2.28 -1.93; O -0.24 1.89 2.61; In 0.85 0.10 3.22; O 0.80 -2.07 -2.55; In -1.61 0.82 -2.86; Ga 0.75 -2.52 2.18; O -2.95 1.36 1.27", "imaginary_wavenumber_cm⁻¹": 298}, "end": {"it_is": "a peroxide ion", "bonds": ["O–O at 1.526 Å"], "its_anions": [{"atom": "O", "its_metals_(and_how_many_O_each_has)": "In at 2.14 Å (6 O), In at 2.41 Å (5 O)", "Bader_charge_e": -0.67}, {"atom": "O", "its_metals_(and_how_many_O_each_has)": "In at 2.13 Å (6 O), In at 2.24 Å (6 O), In at 2.33 Å (6 O)", "Bader_charge_e": -0.77}]}, "end_over_the_start_eV": {"r²SCAN": 0.59, "HSE06": 0.67, "DD-PBE0": 0.68, "HISS": 0.77, "HSE06, relaxed": 0.67}, "barrier_eV": {"r²SCAN": 0.87, "HSE06": 1.31, "DD-PBE0": 1.34, "HISS": 1.69, "HSE06, relaxed": 1.32}, "barrier's_range_across_methods": {"eV": 0.81, "percent_of_their_mean": 62}, "zero-point_change_eV": -0.06, "rates": {"100 °C": {"prefactor_THz": 26.0, "log10_of_the_rate_per_second": {"r²SCAN": 1.6, "HSE06": -4.3, "DD-PBE0": -4.7, "HISS": -9.4, "HSE06, relaxed": -4.4}, "range_in_decades": 11.0}, "250 °C": {"prefactor_THz": 20.0, "log10_of_the_rate_per_second": {"r²SCAN": 4.9, "HSE06": 0.7, "DD-PBE0": 0.4, "HISS": -3.0, "HSE06, relaxed": 0.6}, "range_in_decades": 7.8}, "400 °C": {"prefactor_THz": 18.0, "log10_of_the_rate_per_second": {"r²SCAN": 6.7, "HSE06": 3.4, "DD-PBE0": 3.2, "HISS": 0.6, "HSE06, relaxed": 3.4}, "range_in_decades": 6.1}}}], "barriers_of_the_other_hops_that_were_found,_in_r²SCAN_at_the_lower_cutoff_eV": [1.35, 1.49, 1.8, 1.9, 1.96, 1.98], "notes": ["In r²SCAN, HSE06, DD-PBE0, HISS and relaxed HSE06, another charge's lowest form lies under the top of every hop that was found, so it may sooner change its charge in a film that has free electrons. Doing so in place may take more."]}], "note_on_the_runs": "A run of rough relaxations has up to four, with the time of all and the steps of the longest.", "run_times": ["rough r²SCAN relaxations of a search, in our DFT code, 15 runs (175 atoms): 437 to 2,417 s each on 4 vCPUs (AMD EPYC, Intel Xeon).", "rough r²SCAN bands, with their saddles and descents, in our DFT code, 28 runs (175 atoms): 395 to 4,421 s each on 4 vCPUs (AMD EPYC, Intel Xeon).", "r²SCAN saddle search and single point, in our DFT code, 3 runs (175 atoms): 266 to 808 s each on 8 vCPUs (AMD EPYC, Intel Xeon).", "single points in HSE06, DD-PBE0, HISS, with the search for lower states, in our DFT code, 4 runs (175 atoms): 42 to 50 s each on one H100.", "HSE06 saddle search and single point, in our DFT code (175 atoms): 782 s on 16 vCPUs (AMD EPYC).", "r²SCAN relaxation and single point, in our DFT code, 3 runs (175 atoms): 177 to 221 s each on 8 vCPUs (AMD EPYC).", "HSE06 relaxation and single point, in our DFT code (175 atoms): 30 s on one H100.", "the whole cell's rough r²SCAN force constants, by finite differences, in our DFT code, 5 runs (175 atoms): 192 to 225 s each on one H100.", "HSE06 saddle search and single point, in our DFT code, 2 runs (175 atoms): 31 to 37 s each on one H100.", "single points in HSE06, DD-PBE0, HISS, with the search for lower states, in our DFT code, 2 runs (175 atoms): 732 to 2,081 s each on 16 vCPUs (AMD EPYC, Intel Xeon).", "HSE06 relaxation and single point, in our DFT code, 2 runs (175 atoms): 611 to 2,357 s each on 16 vCPUs (AMD EPYC, Intel Xeon)."]}